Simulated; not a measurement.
{"reaction": "Si(OCH3)4 + GeH4 → SiH(OCH3)3 + GeH3OCH3", "what": "Exchange of ligands in the gas: CH3O on Si changes places with H on the Ge of GeH4.", "about": "One reaction of two uncharged molecules in the gas. The first is a precursor for atomic layer or chemical vapour deposition, a fragment of one or the product of its earlier exchanges, and the other a co-reactant, etchant, by-product or radical that it may meet. Such reactions run where doses overlap, and are only analogues of those on a surface. The reaction was listed by rule, so the same pair may react faster in another way, and its molecules may never have been made. Each is taken as a monomer, though some, such as BH3 and many of Al's, dimerise. Formulas show which atoms are joined, and no multiple bonds.", "method": {"program": "PySCF 2.15.1, in Gaussian basis sets with density fitting. Elements beyond Kr have scalar-relativistic core potentials, and lighter ones no relativity.", "search": "The learned potential OrbMol-v2 searched each molecule's shapes, conformers and spins. It sought the path from random guesses with the bonds half made, and by drawing the free molecules together, and followed each saddle down on both sides. Isomers of one complex are taken to interconvert freely.", "structures": "The lowest few forms of each molecule and the lowest path's saddles were relaxed in ωB97X-D3(BJ), in def2-TZVP with def2-SVP on C and H. So were that path's intermediates, and the reactants' complex and the deepest one where the potential binds them by over 34 kJ/mol, in one whole spin. That functional also gave the harmonic vibrations (by finite differences), the dipoles, the Mayer bond orders and the Hirshfeld charges, whose free atoms are spherical, spin-restricted Hartree–Fock ones.", "energies": "Single points on those structures in def2-TZVPD, with no counterpoise correction. ωB97M-V is the main method, and each molecule has the spin that is lowest in it. Open shells are unrestricted, and so is a singlet saddle, pair's complex or molecule with a partly filled d shell, where ωB97X-D3(BJ) finds that lower. Those states were tested for stability only in that functional, from which the others start. The d⁰ molecules of Cr, Ru and Os were tested too, unless a doubt says otherwise, but are taken as open shells only where all four functionals prefer that by 8 kJ/mol or more, since exact exchange favours it. Other singlet molecules are restricted and untested. r²SCAN has no exact exchange, and usually puts barriers too low. Spin–orbit coupling is left out, but for the levels of free O, OH and halogen atoms, which are from separate first-order PBE0 runs in our DFT code.", "CCSD(T)": "On restricted Hartree–Fock orbitals with a frozen core, in def2-TZVPP, plus MP2's change on going to def2-QZVPP. It isn't extrapolated to a complete basis. Transition metals' outer s and p shells, and the d shells of Ga to Br and In to I, are correlated in these valence bases with no counterpoise correction, which overbinds their saddles and complexes (by up to 26 kJ/mol, or 39%, in a few tests in MP2).", "thermal_terms": "Ideal gases at 1 bar, of rigid rotors with unscaled harmonic vibrations, each in one conformer. The entropy of modes under about 100 cm⁻¹ is damped by Grimme's formula. All the methods share these terms.", "rates": "Transition-state theory from the free reactants over each saddle, with Eckart's tunnelling. That is in series with their meeting, as hard spheres 5 Å across, and with the products' parting, by detailed balance with such a meeting (or for a single product, with its falling apart at kT/h). They're forward rates, in the limit of high pressure, with any complex in a steady state. An error of 10 kJ/mol changes one eightfold at 300 °C. The shared entropies' error can be tenfold too, and isn't in the spread."}, "known_errors": ["Against measurements on small molecules, ωB97M-V missed three of our five marks. Its reaction enthalpies are off by 7 kJ/mol on average (8%) in 27 cases with no transition metal, which passed, and by 20 (24%) in 14 with one, which missed. Its 16 rates of abstraction are off threefold on average, which passed. Its 12 other rates are off twentyfold, and their changes between like cases by 106%, which missed. The worst are its only two of transition metals: Ti(NMe2)4 with NH3 is ten million times too slow, for no known reason, and Fe(CO)4 with H2, which changes spin, 20,000 times too fast. Its 20 activation energies are off by 7 kJ/mol (42%), which missed. In that order CCSD(T), which lacks that Ti case, is off by 6%, 16%, elevenfold, eightfold and 21%. Four more cases have no calculated rate. Nearly all the rates are of silanes and germanes, and none is of Mo, W, Ru, Rh or Ir, nor of an exchange between centres, a silylation, an addition to an oxo or a transfer of O.", "In 47 random cases with a rate, most of them small, a separate search from other random starts gave one over ten times higher in 1 (2%), by 300,000 times, and over ten times lower in 2.", "DFT refines only the potential's lowest saddle for a stage, unless that fails. "], "molecules": {"Si(OCH3)4": {"spin": "singlet", "reacting_bonds": ["Si–O 1.63 Å, order 1.21"], "charges_e": ["Si +0.55"], "dipole_D": 0.01, "symmetry_number": 2}, "GeH4": {"spin": "singlet", "reacting_bonds": ["Ge–H 1.53 Å, order 0.96"], "charges_e": ["Ge +0.24"], "dipole_D": 0.0, "symmetry_number": 12}, "SiH(OCH3)3": {"spin": "singlet", "reacting_bonds": ["Si–H 1.48 Å, order 0.97"], "charges_e": ["Si +0.50"], "dipole_D": 1.43, "symmetry_number": 1}, "GeH3OCH3": {"spin": "singlet", "reacting_bonds": ["Ge–O 1.78 Å, order 0.99"], "charges_e": ["Ge +0.38"], "dipole_D": 1.27, "symmetry_number": 1}}, "reaction_enthalpy_at_298_K_kJ_mol": {"ωB97M-V": 102.9, "PW6B95-D3(BJ)": 100.0, "PBE0-D3(BJ)": 99.5, "r²SCAN-D4": 102.8, "CCSD(T)": 101.9, "range": "3.4 kJ/mol, 3% of their mean size", "signs": "agree"}, "of_which_zero_point_kJ_mol": 2.2, "reaction_entropy_at_298_K_J_mol_K": 44.4, "ωB97M-V_reaction_free_energy_at_1_bar_kJ_mol": {"100 °C": 86.0, "200 °C": 81.0, "300 °C": 75.9, "400 °C": 70.8}, "paths": [{"whole_spin": "singlet", "tries": 176, "path": "The lowest found. A lower one may exist.", "stages": [{"saddle_between": "the reactants' complex and the products' complex, by descents on the potential, whose saddle is like this one", "imaginary_mode_cm-1": "72i", "enthalpy_over_the_free_reactants_at_298_K_kJ_mol": {"ωB97M-V": 154.7, "PW6B95-D3(BJ)": 146.0, "PBE0-D3(BJ)": 145.0, "r²SCAN-D4": 148.1, "range": "9.7 kJ/mol, 7% of their mean size", "signs": "agree"}, "of_which_zero_point_kJ_mol": 10.4, "entropy_at_298_K_J_mol_K": -171.5, "parting": ["Si–O 1.80 Å, order 0.68", "Ge–H 1.89 Å, order 0.34"], "forming": ["Si–H 1.64 Å, order 0.53", "Ge–O 1.91 Å, order 0.60"], "charge_on_the_first_reactants_atoms_e": -0.07, "structure_Å": "C 0.00 0.00 0.00; H 0.31 0.75 -0.74; H -1.10 -0.12 -0.07; H 0.24 0.38 1.01; O 0.66 -1.21 -0.28; Si 1.04 -2.39 0.83; O 2.69 -2.45 1.52; C 3.79 -3.30 1.14; H 4.03 -3.11 0.09; H 3.50 -4.35 1.26; H 4.65 -3.06 1.78; O -0.19 -3.19 1.59; C -1.13 -2.63 2.48; H -1.40 -3.39 3.24; H -0.73 -1.75 3.00; H -2.04 -2.33 1.94; O 1.49 -3.58 -0.24; C 0.57 -4.09 -1.19; H -0.31 -4.54 -0.70; H 0.23 -3.29 -1.87; H 1.08 -4.86 -1.79; Ge 2.68 -1.15 2.92; H 2.67 0.32 2.50; H 1.86 -1.50 4.18; H 4.16 -1.49 3.27; H 1.03 -1.26 2.02"}]}], "rates": {"°C": [100, 200, 300, 400], "log10_rate_constant_cm3_per_molecule_and_s": {"ωB97M-V": [-37.0, -32.2, -29.0, -26.8], "PW6B95-D3(BJ)": [-35.8, -31.2, -28.2, -26.1], "PBE0-D3(BJ)": [-35.6, -31.1, -28.1, -26.0], "r²SCAN-D4": [-36.1, -31.5, -28.4, -26.3], "range": [1.4, 1.1, 0.9, 0.8]}, "ωB97M-V_log10_chance_per_collision": [-27.5, -22.7, -19.6, -17.4], "ωB97M-V_limited_at_300_°C_by": "a saddle", "ωB97M-V_tunnelling_factor_at_the_highest_saddle": [1.0, 1.0, 1.0, 1.0]}, "run_times": ["search over shapes, conformers and spins, with the learned potential OrbMol-v2, 4 runs (5 to 21 atoms): 10 to 131 s each on 4 vCPUs (AMD EPYC, Intel Xeon).", "ωB97X-D3(BJ) relaxations and vibrations, and single points in four functionals, in PySCF, 2 runs (17 to 21 atoms): 657 to 1,217 s each on 8 vCPUs (AMD EPYC, Intel Xeon).", "ωB97X-D3(BJ) relaxations and vibrations, and single points in four functionals, in PySCF, 2 runs (5 to 9 atoms): 24 to 129 s each on 4 vCPUs (AMD EPYC).", "search for a reaction's path, with the learned potential OrbMol-v2, 2 runs (26 atoms): 1,048 to 1,294 s each on 16 vCPUs (AMD EPYC).", "ωB97X-D3(BJ) saddle search and vibrations, and single points in four functionals, in PySCF (26 atoms): 2,629 s on 16 vCPUs (Intel Xeon).", "CCSD(T) in a triple-zeta basis, and MP2 in that and a quadruple-zeta one, in PySCF (21 atoms): 3,160 s on 32 vCPUs (AMD EPYC).", "CCSD(T) in a triple-zeta basis, and MP2 in that and a quadruple-zeta one, in PySCF (5 atoms): 44 s on 4 vCPUs (AMD EPYC).", "CCSD(T) in a triple-zeta basis, and MP2 in that and a quadruple-zeta one, in PySCF (17 atoms): 2,056 s on 16 vCPUs (Intel Xeon).", "CCSD(T) in a triple-zeta basis, and MP2 in that and a quadruple-zeta one, in PySCF (9 atoms): 146 s on 8 vCPUs (Intel Xeon)."]}